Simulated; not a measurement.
{"formula": "RaZn2Si2O7", "space_group": "Cmcm", "property": "Bader charges", "method": {"name": "r²SCAN, with Bader's analysis of the density", "program": "our DFT code", "known_error": "In our tests on over 100 crystals, our DFT code's and VASP's mean charges of an element differed by 0.01 e in the median, and by about 0.3 e at most, in perchlorates, where our DFT code's match a calculation with all the electrons."}, "notes": ["Sites are numbered by element in the order of the structure's list, and are given only where an element's atoms differ by 0.05 e or more.", "A Bader charge is not an oxidation state: in a salt it's usually smaller, and in an alloy it also counts how the atoms share the space.", "Our own script averages the atoms' charges, and gives any maximum of the density on a bond between two like atoms of a non-metal or metalloid to those atoms.", "The values leave out spin–orbit coupling.", "The remaining notes are on the crystal's structure and ground state.", "Nearly all the compounds of Ra from which the hull is built are copies of like elements' compounds, so a missing competing phase is likelier than usual.", "The gap in r²SCAN is typically 20 to 30% too narrow, by our tests."], "values": {"mean_charges_e": {"Ra": 1.72, "Zn": 1.36, "Si": 3.31, "O": -1.58}, "charges_of_unlike_sites_e": {"O1": -1.7, "O2": -1.52, "O3": -1.58}, "mean_basin_volumes_Å3": {"Ra": 30.1, "Zn": 10.5, "Si": 2.9, "O": 16.4}}, "structure": {"cell": {"a": 13, "b": 7.815, "c": 6.762}, "sites": [["Ra", "4c", 0, 0.2595, 0.25], ["Zn", "8e", 0.2291, 0, 0], ["Si", "8g", 0.1194, 0.7064, 0.25], ["O", "4c", 0, 0.6255, 0.25], ["O", "8g", 0.1919, 0.5337, 0.25], ["O", "16h", 0.1343, 0.1873, 0.549]], "relaxed_in": "r²SCAN", "starting_structure": "a guess, made by putting other elements into another crystal's structure, with its cell estimated from like compounds, by learned potentials and a fit to DFT's volumes"}, "ground_state": {"method": "r²SCAN", "program": "our DFT code", "energy_above_hull_meV_per_atom": 0, "magnetic_order": "none"}, "run_times": {"this_property": ["Our DFT code, r²SCAN single point with Bader charges (24 atoms, 120 k-points): 25 s on 16 vCPUs (Intel Xeon)."]}}